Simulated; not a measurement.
{"material": "C2/m NbTe₂(10-1) on Ia-3 Dy₂O₃(110)", "family": "metals on semiconductors and insulators", "design": {"substrate": "Dy2O3", "film": "NbTe2", "fit": 1}, "method": "One abrupt interface between two stoichiometric slabs in vacuum, at 0 K, with the film strained to the substrate. Indices are on the axes of each space group's standard setting. Each crystal was relaxed beforehand in r²SCAN+rVV10 in VASP. The learned potential PET-MAD ranked its faces and endings, and with D3 chose the arrangement, and but for magnetic metals and some other magnets set the film's thinning and inner displacements and each slab's far face, which DFT holds as they are. r²SCAN+rVV10 in our DFT code (PAW, 480 eV, dipole correction) relaxed up to 6 Å on each side of the interface, and the same atoms of each slab alone, for up to three pairs of endings. The values are those of the pair with the highest work of separation less the cost of its two cuts, which is the potential's less what the bare slabs gain in DFT. Band edges are those of the unstrained bulk crystals in HSE06, plus any spin–orbit shift from r²SCAN in VASP, lined up by the atoms' potentials in each slab's middle, and followed to the interface along any field there.", "check_against_measurements": {"summary": "The barriers were compared with published measurements on 249 pairs, whatever face was measured and with a pair's two barriers related by its measured gap, and were 0.45 eV off for electrons and 0.53 for holes (root mean square), with the largest misses on wide gaps. Their differences between two substrates under one metal beat predicting none, though for electrons only narrowly without the gaps of over 5 eV, but those between two metals on one substrate didn't: they were 0.44 eV off against 0.38, though 70% of those measured at 0.2 eV or more had the right sign. The works were compared with those of 62 pairs, mostly from liquid drops on ceramics or glass and then raised by 28% (the median by which the solid metals' calculated surface energies exceed their liquids' measured surface tensions), and were 0.76 J/m² too high on average, most of all on nitrides, SiC and diamond, and their differences were worse than predicting none (1.04 against 0.54 J/m²). The dipole is unchecked. Where two metals' barriers were calculated to differ by 0.65 eV or more, the measured difference was typically a third of that, so a ranking of metals is the calculation's, and may not hold in real contacts. The 25 electron barriers that were calculated at 0.6 eV or less, with 1.5 eV or more for holes, were 0.5 eV too low on average. About a fifth of the library was added after this comparison: most of its magnets, ordered alloys and semimetals, every crystal of over 24 atoms, and those with Pr, Nd or a noble gas. Eleven electron barriers with those metals, seven of them Cr's, were then 0.77 eV off, or 0.43 without Cr on BN, which was 2.2 eV too low. Three more were stopped unfinished.", "properties": {"electron barrier": {"bar": "missed, with an error in a change of substrate of 0.63 eV, against a bar of 0.40 and 1.31 for predicting no change", "least_change_taken_as_resolved": "0.65 eV"}, "hole barrier": {"bar": "missed, with an error in a change of substrate of 0.80 eV, against a bar of 0.40 and 1.71 for predicting no change", "least_change_taken_as_resolved": "0.8 eV"}}, "failed": {"a barrier's change between two metals on one substrate": "an error of 0.44 eV, against a bar of 0.40 and 0.38 for predicting no change", "work of separation": "an error in a change of 1.04 J/m², against a bar of 0.45 and 0.54 for predicting no change"}}, "known_limit": "Against measurements of liquid metals on crystals with a gap, this method's works of separation did worse than predicting no change. They are those of ideal, clean faces, and can be many times the measured ones, above all on diamond, SiC and nitrides. Where our DFT code holds a lanthanide's 4f shell in the core, it uses pslibrary's PAW files with an added f projector. That projector was set by agreement with VASP, so a repeat in VASP isn't wholly independent.", "warnings": ["The 4f electrons of Dy are held in the core, as for a trivalent atom, by pslibrary's PAW files with an added f projector that was set by agreement with VASP.", "Only those faces of Dy₂O₃ that have small cells were tried, so it may have one of lower energy.", "Nothing tests how far the two crystals would react in time, or whether this interface could be grown. Other faces, endings or oxygen contents can give very different values."], "caution": "Some of these results are doubtful; see the notes after them.", "substrate": {"formula": "Dy2O3", "space_group": "Ia-3", "lattice_lengths_A": [10.57, 10.57, 10.57], "face": "(110)", "cells_in_the_ending": 1, "outer_planes_before_relaxing": "DyO₃, Dy₃O₂ at 0.4 Å, O at 0.6 Å, Dy₃O₃ at 2.1 Å", "on_the_relaxed_bare_face": "each element's outermost atom lies at a depth of 0.0 Å for O and 0.2 Å for Dy", "hse06_gap_eV": 5.49, "r2scan_rvv10_gap_without_spin_orbit_coupling_eV": 4.43, "spin_orbit_coupling_included": true, "bare_ionisation_energy_eV": 6.06, "bare_electron_affinity_eV": 0.57}, "film": {"formula": "NbTe2", "space_group": "C2/m", "lattice_lengths_A": [14.805, 3.678, 9.427], "face": "(10-1)", "cells_in_the_ending": 1, "outer_planes_before_relaxing": "Te, NbTe at 1.4 Å, Te at 2.0 Å, Nb at 2.7 Å", "on_the_relaxed_bare_face": "each element's outermost atom lies at a depth of 0.0 Å for Te and 1.4 Å for Nb", "note": "The lattice lengths are the unstrained crystal's, and the bare levels the strained film's.", "bare_work_function_eV": 4.95}, "fit": "3 cells of NbTe₂(10-1) on 2 of Dy₂O₃(110), with [010] along [001], in 158.0 Å² and 281 atoms; the film is strained by +3.1% and −4.2% in the plane and −0.7% along its normal", "values": {"electron_barrier_eV": 3.37, "hole_barrier_eV": 2.12, "work_of_separation_J_per_m2": 0.52, "shortest_distance_across_A": 1.83, "interface_dipole_eV": 1.01}, "standard_errors": {"work_of_separation_J_per_m2": 0.01, "electron_barrier_eV": 0.05, "hole_barrier_eV": 0.05, "interface_dipole_eV": 0.06, "shortest_distance_across_A": 0.01}, "definitions": {"electron_barrier_eV": "The substrate's conduction edge less the Fermi level.", "hole_barrier_eV": "The Fermi level less the substrate's valence edge.", "work_of_separation_J_per_m2": "The energy to part the interface into two relaxed slabs, with the film still strained.", "shortest_distance_across_A": "The shortest distance between an atom of the substrate and one of the film.", "interface_dipole_eV": "How far joining raises the film's levels against the substrate's, from where a common vacuum level puts them.", "standard_errors": "Rough allowances for tied endings, a field in a slab, charge in r²SCAN's bands or a semimetal's gap on the k-mesh. They aren't statistical, and leave out the method's own error."}, "search": ["the learned potential PET-MAD, with D3's dispersion, relaxed 64 placings of 2 pairs of endings, and has a work of separation of 0.59 J/m² for this one", "Dy₂O₃ ends, before relaxing and in one cell of its face, in DyO₃, Dy₃O₂ at 0.4 Å, O at 0.6 Å, Dy₃O₃ at 2.1 Å", "NbTe₂ ends, before relaxing and in one cell of its face, in Te, NbTe at 1.4 Å, Te at 2.0 Å, Nb at 2.7 Å", "the potential has no spin, and was given Y in place of Dy"], "other_endings": ["in the same DFT with Dy₂O₃ ending in Dy₃O₃, DyO₃ at 0.4 Å, DyO₃ at 1.9 Å, Dy₃O₂ at 2.2 Å, which ranks 0.02 J/m² behind: electron barrier 3.46 eV, hole barrier 2.03 eV, dipole +1.13 eV and work of separation 0.50 J/m², with a bare ionisation energy of 5.86 eV for Dy₂O₃ and Nb–O nearest across (its joined cell's furthest atom, of Nb, moved 1.15 Å)", "another pair of endings ties with the first, in this ranking or in the potential's alone, so its values could have come first"], "bonding": "shortest distance across 1.83 Å (Nb–O, the film's atom first); contacts within 1.17 times their covalent radii and 0.7 Å of both atoms' shortest: Nb–O 0.6 per nm² at 1.83 Å, Te–Dy 5.1 per nm² at 2.97–3.85 Å", "structure": {"cell_A": [[6.102, 8.63, 0.0], [-12.205, 8.63, 0.0], [0.0, 0.0, 48.0]], "symbols": "Dy O O O Dy Dy O O O Dy O Dy O O Dy Dy O O Dy O Dy O O O Dy Dy O O O Dy O Dy O O Dy Dy O O Dy O Dy O O O Dy Dy O O O Dy O Dy O O Dy Dy O O Dy O Dy O O O Dy Dy O O O Dy O Dy O O Dy Dy O O Dy O Dy O O O Dy Dy O O O Dy O Dy O O Dy Dy O O Dy O Dy O O O Dy Dy O O O Dy O Dy O O Dy Dy O O Dy O Dy O O O Dy Dy O O O Dy O Dy O O Dy Dy O O Dy O Dy O O O Dy Dy O O O Dy O Dy O O Dy Dy O O Dy O Dy O O O Dy Dy O O O Dy O Dy O O Dy Dy O O Dy O Dy O O O Dy Dy O O O Dy O Dy O O Dy Dy O O Dy O Te Nb Te Te Nb Te Te Nb Te Te Nb Te Te Nb Te Te Nb Te Te Nb Te Te Nb Te Te Nb Te Te Nb Te Te Nb Te Te Nb Te Te Nb Te Te Nb Te Te Nb Te Te Nb Te Te Nb Te Te Nb Te Te Nb Te Te Nb Te Te Nb Te Te Nb Te Te Nb Te Te Nb Te Te Nb Te Te Nb Te Te Nb Te", "substrate_atoms": 200, "positions_from_the_learned_potential_A": [[1.73, 5.12, 7.38], [5.41, 7.99, 7.34], [-7.06, 9.45, 7.33], [-8.28, 13.76, 7.41], [-7.83, 11.55, 7.58], [-1.75, 7.25, 7.59], [-5.72, 11.9, 7.73], [2.04, 3.06, 7.66], [-0.43, 5.51, 7.54], [-4.91, 9.81, 7.75], [-0.76, 8.54, 8.96], [4.39, 6.59, 8.96], [2.03, 6.39, 9.09], [-0.49, 2.27, 9.25], [-1.5, 4.28, 9.21], [-7.66, 8.61, 9.28], [-5.61, 14.95, 9.37], [-8.19, 10.8, 9.6], [-10.52, 10.64, 9.56], [-5.42, 8.72, 9.61], [-1.33, 7.39, 10.98], [-5.62, 11.87, 11.03], [-8.14, 14.23, 11.0], [-0.47, 5.25, 11.11], [1.72, 5.67, 11.21], [-4.4, 9.99, 11.19], [2.05, 3.47, 11.28], [0.83, 7.83, 11.35], [-11.36, 9.42, 11.37], [-7.81, 12.02, 11.43], [3.9, 8.62, 12.74], [-4.77, 13.08, 12.82], [-2.32, 6.71, 12.83], [-8.43, 10.47, 12.97], [4.58, 6.47, 13.06], [1.53, 2.16, 13.06], [-0.73, 2.48, 13.15], [2.32, 6.24, 13.29], [1.72, 8.49, 13.3], [-6.95, 12.95, 13.38], [-4.38, 9.57, 14.69], [2.2, 3.51, 14.76], [-0.85, 5.11, 14.77], [-11.21, 9.49, 14.85], [-1.72, 7.27, 14.93], [-7.82, 11.59, 14.93], [0.47, 7.7, 15.01], [5.11, 7.37, 15.08], [-6.58, 9.72, 15.09], [1.33, 5.53, 15.17], [-6.83, 12.86, 16.48], [1.33, 2.3, 16.56], [-4.05, 10.74, 16.57], [2.58, 6.61, 16.71], [-7.63, 8.63, 16.8], [-1.53, 4.32, 16.8], [-8.68, 10.65, 16.89], [-2.05, 6.52, 17.03], [-7.43, 14.96, 17.04], [0.73, 4.4, 17.12], [-7.43, 11.73, 18.43], [0.47, 7.54, 18.5], [-11.21, 9.89, 18.51], [-6.58, 9.56, 18.59], [-4.38, 9.99, 18.67], [1.72, 5.67, 18.67], [5.11, 7.77, 18.74], [-5.25, 12.15, 18.82], [-8.3, 13.75, 18.83], [-1.72, 7.69, 18.91], [0.86, 4.3, 20.2], [-7.82, 8.77, 20.31], [-8.43, 11.02, 20.3], [-5.4, 14.8, 20.49], [-10.66, 10.77, 20.55], [4.58, 6.48, 20.55], [2.33, 6.79, 20.6], [-3.79, 10.55, 20.79], [-1.31, 4.21, 20.72], [-10.02, 8.62, 20.88], [1.76, 5.26, 22.17], [5.18, 7.81, 22.39], [-6.94, 9.45, 22.25], [-8.14, 13.8, 22.32], [-7.8, 11.58, 22.45], [-1.82, 7.26, 22.47], [-5.58, 12.01, 22.55], [2.07, 3.05, 22.57], [-0.44, 5.44, 22.54], [-4.7, 9.86, 22.83], [-0.84, 8.67, 23.82], [4.37, 6.55, 24.04], [2.14, 6.58, 23.88], [-0.36, 2.41, 24.1], [-1.46, 4.35, 24.1], [-7.59, 8.67, 24.19], [-5.76, 14.7, 24.3], [-8.19, 10.84, 24.46], [-10.39, 10.65, 24.5], [-5.44, 8.7, 24.55], [-1.32, 13.75, 7.38], [-3.74, 7.99, 7.34], [2.09, 9.45, 7.33], [-5.23, 5.13, 7.41], [1.32, 11.55, 7.58], [-4.8, 15.88, 7.59], [-2.67, 3.27, 7.73], [-1.01, 11.7, 7.66], [-3.49, 14.14, 7.54], [4.25, 9.81, 7.75], [-9.91, 8.54, 8.96], [-4.77, 6.59, 8.96], [-7.12, 6.39, 9.09], [-3.54, 10.9, 9.25], [-4.55, 12.91, 9.21], [1.5, 8.61, 9.28], [-2.56, 6.32, 9.37], [0.96, 10.8, 9.6], [-1.37, 10.64, 9.56], [3.73, 8.72, 9.61], [-4.38, 16.02, 10.98], [-2.57, 3.24, 11.03], [-5.09, 5.6, 11.0], [-3.53, 13.88, 11.11], [-7.43, 5.67, 11.21], [-1.35, 1.36, 11.19], [-1.0, 12.1, 11.28], [-8.32, 7.83, 11.35], [-2.2, 9.42, 11.37], [-4.76, 3.39, 11.43], [-5.25, 8.62, 12.74], [-1.72, 4.45, 12.82], [-5.38, 15.34, 12.83], [0.73, 10.47, 12.97], [-4.58, 6.47, 13.06], [-1.53, 10.79, 13.06], [-3.78, 11.11, 13.15], [-6.83, 6.24, 13.29], [-7.43, 8.49, 13.3], [-3.9, 4.32, 13.38], [-1.33, 0.94, 14.69], [-0.85, 12.14, 14.76], [-3.9, 13.74, 14.77], [-2.05, 9.49, 14.85], [-4.77, 15.9, 14.93], [1.33, 11.59, 14.93], [-8.68, 7.7, 15.01], [-4.05, 7.37, 15.08], [2.58, 9.72, 15.09], [-1.72, 14.16, 15.17], [-3.78, 4.23, 16.48], [-1.72, 10.93, 16.56], [-1.0, 2.11, 16.57], [-6.58, 6.61, 16.71], [1.53, 8.63, 16.8], [-4.58, 12.95, 16.8], [0.47, 10.65, 16.89], [-5.11, 15.15, 17.03], [-4.38, 6.33, 17.04], [-2.32, 13.03, 17.12], [-4.38, 3.1, 18.43], [-8.68, 7.54, 18.5], [-2.05, 9.89, 18.51], [2.58, 9.56, 18.59], [-1.33, 1.36, 18.67], [-7.43, 5.67, 18.67], [-4.05, 7.77, 18.74], [-2.2, 3.52, 18.82], [-5.25, 5.12, 18.83], [-10.88, 7.69, 18.91], [-2.22, 12.94, 20.21], [1.32, 8.77, 20.27], [0.72, 11.02, 20.3], [-2.34, 6.15, 20.45], [-1.54, 10.78, 20.56], [-4.6, 6.49, 20.54], [-6.84, 6.8, 20.6], [-0.72, 1.9, 20.78], [-4.38, 12.8, 20.76], [-0.85, 8.61, 20.85], [-7.42, 5.3, 22.2], [-3.97, 7.83, 22.27], [2.31, 9.45, 22.18], [-5.14, 5.19, 22.3], [1.36, 11.65, 22.39], [-4.79, 15.93, 22.56], [-2.52, 3.39, 22.44], [-1.0, 11.7, 22.56], [-3.54, 14.03, 22.59], [-1.61, 1.29, 22.69], [-9.91, 8.65, 23.97], [-4.85, 6.68, 24.06], [-7.11, 6.49, 23.98], [-3.4, 11.09, 24.24], [-4.53, 12.96, 24.15], [1.34, 8.6, 23.92], [-2.76, 6.05, 24.15], [0.94, 10.78, 24.32], [-1.25, 10.66, 24.46], [3.81, 8.78, 24.86], [-2.87, 11.66, 40.67], [-3.08, 13.97, 39.19], [0.51, 11.43, 39.29], [-5.81, 13.74, 39.1], [-1.96, 11.01, 37.97], [1.8, 8.36, 37.32], [-2.42, 13.49, 36.68], [1.06, 11.04, 36.69], [5.43, 7.94, 36.25], [-5.26, 4.72, 35.27], [3.16, 7.39, 34.84], [-5.55, 13.54, 34.77], [2.43, 10.07, 34.26], [-6.0, 16.02, 33.51], [-2.21, 13.33, 32.78], [3.73, 7.0, 32.25], [-4.97, 13.13, 32.19], [-0.61, 10.08, 31.86], [-5.21, 15.45, 30.78], [-0.82, 12.38, 30.37], [2.85, 9.8, 29.65], [-3.61, 12.15, 29.75], [0.03, 9.65, 29.22], [0.28, 0.79, 27.66], [-0.35, 11.99, 27.71], [3.85, 8.99, 26.69], [-3.08, 3.07, 26.46], [-6.93, 5.9, 40.67], [-7.15, 8.21, 39.19], [-3.56, 5.67, 39.29], [-9.88, 7.99, 39.1], [-6.03, 5.26, 37.97], [-2.27, 2.6, 37.32], [-6.49, 7.74, 36.68], [-3.01, 5.28, 36.69], [1.36, 2.19, 36.25], [-3.23, 7.6, 35.27], [-0.91, 1.64, 34.84], [-9.62, 7.79, 34.77], [-1.63, 4.32, 34.26], [-10.07, 10.26, 33.51], [-6.27, 7.58, 32.78], [-0.36, 1.23, 32.25], [-9.04, 7.38, 32.19], [-4.64, 4.26, 31.77], [-9.27, 9.7, 30.78], [-4.9, 6.6, 30.33], [-1.42, 4.07, 30.26], [-7.68, 6.42, 29.72], [-4.03, 3.86, 29.06], [2.02, 3.74, 27.47], [-4.35, 6.25, 27.65], [-0.76, 3.3, 27.81], [-0.68, 5.87, 26.68], [-4.9, 8.78, 40.67], [-5.11, 11.09, 39.19], [-1.52, 8.55, 39.29], [-7.84, 10.86, 39.1], [-3.99, 8.14, 37.97], [-0.24, 5.48, 37.32], [-4.45, 10.62, 36.68], [-0.97, 8.16, 36.69], [3.4, 5.07, 36.25], [-1.19, 10.47, 35.27], [1.13, 4.52, 34.84], [-7.58, 10.66, 34.77], [0.4, 7.2, 34.26], [-8.03, 13.14, 33.51], [-4.24, 10.45, 32.78], [1.69, 4.11, 32.25], [-7.01, 10.24, 32.19], [-2.64, 7.14, 31.8], [-7.24, 12.57, 30.79], [-2.87, 9.46, 30.39], [0.65, 7.04, 30.33], [-5.63, 9.28, 29.72], [-1.99, 6.62, 29.12], [4.38, 6.4, 27.51], [-2.29, 9.07, 27.75], [1.69, 6.46, 27.95], [1.08, 8.8, 26.82]], "relaxed_positions_A": [[1.73, 5.12, 7.38], [5.41, 7.99, 7.34], [-7.06, 9.45, 7.33], [-8.28, 13.76, 7.41], [-7.83, 11.55, 7.58], [-1.75, 7.25, 7.59], [-5.72, 11.9, 7.73], [2.04, 3.06, 7.66], [-0.43, 5.51, 7.54], [-4.91, 9.81, 7.75], [-0.76, 8.54, 8.96], [4.39, 6.59, 8.96], [2.03, 6.39, 9.09], [-0.49, 2.27, 9.25], [-1.5, 4.28, 9.21], [-7.66, 8.61, 9.28], [-5.61, 14.95, 9.37], [-8.19, 10.8, 9.6], [-10.52, 10.64, 9.56], [-5.42, 8.72, 9.61], [-1.33, 7.39, 10.98], [-5.62, 11.87, 11.03], [-8.14, 14.23, 11.0], [-0.47, 5.25, 11.11], [1.72, 5.67, 11.21], [-4.4, 9.99, 11.19], [2.05, 3.47, 11.28], [0.83, 7.83, 11.35], [-11.36, 9.42, 11.37], [-7.81, 12.02, 11.43], [3.9, 8.62, 12.74], [-4.77, 13.08, 12.82], [-2.32, 6.71, 12.83], [-8.43, 10.47, 12.97], [4.58, 6.47, 13.06], [1.53, 2.16, 13.06], [-0.73, 2.48, 13.15], [2.32, 6.24, 13.29], [1.72, 8.49, 13.3], [-6.95, 12.95, 13.38], [-4.38, 9.57, 14.69], [2.2, 3.51, 14.76], [-0.85, 5.11, 14.77], [-11.21, 9.49, 14.85], [-1.72, 7.27, 14.93], [-7.82, 11.59, 14.93], [0.47, 7.7, 15.01], [5.11, 7.37, 15.08], [-6.58, 9.72, 15.09], [1.33, 5.53, 15.17], [-6.83, 12.86, 16.48], [1.33, 2.3, 16.56], [-4.05, 10.74, 16.57], [2.58, 6.61, 16.71], [-7.63, 8.63, 16.8], [-1.53, 4.32, 16.8], [-8.68, 10.65, 16.89], [-2.05, 6.52, 17.03], [-7.43, 14.96, 17.04], [0.73, 4.4, 17.12], [-7.43, 11.73, 18.43], [0.47, 7.54, 18.5], [-11.21, 9.89, 18.51], [-6.58, 9.56, 18.59], [-4.38, 9.99, 18.67], [1.72, 5.67, 18.67], [5.11, 7.77, 18.74], [-5.25, 12.15, 18.82], [-8.3, 13.75, 18.83], [-1.72, 7.69, 18.91], [0.87, 4.3, 20.2], [-7.83, 8.77, 20.3], [-8.42, 11.02, 20.3], [-5.39, 14.8, 20.49], [-10.65, 10.77, 20.54], [4.58, 6.48, 20.53], [2.33, 6.8, 20.61], [-3.79, 10.55, 20.78], [-1.3, 4.21, 20.71], [-10.02, 8.62, 20.86], [1.76, 5.27, 22.16], [5.18, 7.82, 22.38], [-6.94, 9.45, 22.25], [-8.14, 13.8, 22.31], [-7.81, 11.58, 22.44], [-1.82, 7.26, 22.45], [-5.58, 12.02, 22.55], [2.07, 3.05, 22.55], [-0.44, 5.44, 22.53], [-4.72, 9.86, 22.81], [-0.81, 8.69, 23.77], [4.38, 6.56, 24.0], [2.13, 6.58, 23.88], [-0.39, 2.39, 24.11], [-1.47, 4.36, 24.08], [-7.59, 8.67, 24.19], [-5.76, 14.69, 24.26], [-8.2, 10.84, 24.44], [-10.39, 10.64, 24.45], [-5.43, 8.7, 24.53], [-1.32, 13.75, 7.38], [-3.74, 7.99, 7.34], [2.09, 9.45, 7.33], [-5.23, 5.13, 7.41], [1.32, 11.55, 7.58], [-4.8, 15.88, 7.59], [-2.67, 3.27, 7.73], [-1.01, 11.7, 7.66], [-3.49, 14.14, 7.54], [4.25, 9.81, 7.75], [-9.91, 8.54, 8.96], [-4.77, 6.59, 8.96], [-7.12, 6.39, 9.09], [-3.54, 10.9, 9.25], [-4.55, 12.91, 9.21], [1.5, 8.61, 9.28], [-2.56, 6.32, 9.37], [0.96, 10.8, 9.6], [-1.37, 10.64, 9.56], [3.73, 8.72, 9.61], [-4.38, 16.02, 10.98], [-2.57, 3.24, 11.03], [-5.09, 5.6, 11.0], [-3.53, 13.88, 11.11], [-7.43, 5.67, 11.21], [-1.35, 1.36, 11.19], [-1.0, 12.1, 11.28], [-8.32, 7.83, 11.35], [-2.2, 9.42, 11.37], [-4.76, 3.39, 11.43], [-5.25, 8.62, 12.74], [-1.72, 4.45, 12.82], [-5.38, 15.34, 12.83], [0.73, 10.47, 12.97], [-4.58, 6.47, 13.06], [-1.53, 10.79, 13.06], [-3.78, 11.11, 13.15], [-6.83, 6.24, 13.29], [-7.43, 8.49, 13.3], [-3.9, 4.32, 13.38], [-1.33, 0.94, 14.69], [-0.85, 12.14, 14.76], [-3.9, 13.74, 14.77], [-2.05, 9.49, 14.85], [-4.77, 15.9, 14.93], [1.33, 11.59, 14.93], [-8.68, 7.7, 15.01], [-4.05, 7.37, 15.08], [2.58, 9.72, 15.09], [-1.72, 14.16, 15.17], [-3.78, 4.23, 16.48], [-1.72, 10.93, 16.56], [-1.0, 2.11, 16.57], [-6.58, 6.61, 16.71], [1.53, 8.63, 16.8], [-4.58, 12.95, 16.8], [0.47, 10.65, 16.89], [-5.11, 15.15, 17.03], [-4.38, 6.33, 17.04], [-2.32, 13.03, 17.12], [-4.38, 3.1, 18.43], [-8.68, 7.54, 18.5], [-2.05, 9.89, 18.51], [2.58, 9.56, 18.59], [-1.33, 1.36, 18.67], [-7.43, 5.67, 18.67], [-4.05, 7.77, 18.74], [-2.2, 3.52, 18.82], [-5.25, 5.12, 18.83], [-10.88, 7.69, 18.91], [-2.22, 12.94, 20.21], [1.32, 8.77, 20.25], [0.72, 11.01, 20.28], [-2.34, 6.16, 20.45], [-1.54, 10.78, 20.54], [-4.6, 6.49, 20.52], [-6.84, 6.8, 20.6], [-0.72, 1.91, 20.77], [-4.38, 12.8, 20.76], [-0.85, 8.62, 20.84], [-7.42, 5.3, 22.17], [-3.97, 7.83, 22.26], [2.32, 9.46, 22.16], [-5.14, 5.19, 22.27], [1.36, 11.66, 22.35], [-4.79, 15.91, 22.54], [-2.51, 3.4, 22.44], [-0.98, 11.7, 22.53], [-3.54, 14.02, 22.59], [-1.62, 1.3, 22.66], [-9.91, 8.65, 23.91], [-4.85, 6.69, 24.0], [-7.11, 6.51, 23.94], [-3.38, 11.07, 24.17], [-4.52, 12.96, 24.14], [1.36, 8.61, 23.89], [-2.76, 6.07, 24.14], [0.97, 10.8, 24.3], [-1.23, 10.66, 24.4], [3.75, 8.76, 24.9], [-2.8, 11.56, 40.78], [-3.01, 13.87, 39.3], [0.58, 11.33, 39.4], [-5.74, 13.65, 39.22], [-1.89, 10.92, 38.09], [1.87, 8.26, 37.44], [-2.35, 13.4, 36.8], [1.13, 10.94, 36.81], [5.5, 7.85, 36.36], [-5.19, 4.63, 35.39], [3.23, 7.3, 34.96], [-5.48, 13.45, 34.89], [2.5, 9.98, 34.37], [-5.93, 15.92, 33.63], [-2.14, 13.23, 32.9], [3.78, 6.91, 32.35], [-4.91, 13.04, 32.29], [-0.49, 9.94, 32.01], [-5.16, 15.37, 30.87], [-0.77, 12.25, 30.54], [2.83, 9.74, 29.72], [-3.56, 12.06, 29.85], [-0.03, 9.52, 29.33], [0.3, 0.76, 27.65], [-0.37, 11.96, 27.87], [3.79, 8.99, 26.72], [-3.13, 3.09, 26.52], [-6.87, 5.81, 40.78], [-7.08, 8.12, 39.3], [-3.49, 5.58, 39.4], [-9.81, 7.89, 39.22], [-5.96, 5.17, 38.09], [-2.2, 2.51, 37.44], [-6.42, 7.65, 36.8], [-2.94, 5.19, 36.81], [1.43, 2.1, 36.36], [-3.16, 7.5, 35.39], [-0.84, 1.54, 34.96], [-9.55, 7.69, 34.89], [-1.57, 4.23, 34.37], [-10.0, 10.17, 33.63], [-6.21, 7.48, 32.9], [-0.3, 1.14, 32.35], [-8.97, 7.29, 32.29], [-4.55, 4.13, 31.91], [-9.22, 9.62, 30.87], [-4.81, 6.49, 30.51], [-1.35, 3.98, 30.25], [-7.61, 6.32, 29.84], [-4.01, 3.83, 29.19], [1.94, 3.85, 27.26], [-4.34, 6.23, 27.79], [-0.75, 3.21, 27.74], [-0.71, 5.89, 26.75], [-4.83, 8.69, 40.78], [-5.05, 11.0, 39.3], [-1.46, 8.45, 39.4], [-7.78, 10.77, 39.22], [-3.93, 8.04, 38.09], [-0.17, 5.39, 37.44], [-4.39, 10.52, 36.8], [-0.91, 8.07, 36.81], [3.46, 4.97, 36.36], [-1.13, 10.38, 35.39], [1.19, 4.42, 34.96], [-7.52, 10.57, 34.89], [0.47, 7.1, 34.37], [-7.97, 13.05, 33.63], [-4.17, 10.36, 32.9], [1.75, 4.02, 32.35], [-6.94, 10.16, 32.3], [-2.53, 7.02, 31.96], [-7.2, 12.49, 30.87], [-2.78, 9.38, 30.55], [0.73, 6.94, 30.36], [-5.56, 9.19, 29.85], [-1.96, 6.62, 29.26], [4.43, 6.42, 27.58], [-2.36, 9.03, 27.83], [1.76, 6.55, 27.9], [1.0, 8.87, 26.83]], "largest_force_eV_per_A": 0.06}, "notes_on_the_results": {"warnings": ["The joined cell has rearranged, moving an atom of Nb in NbTe₂ by 1.2 Å, and another search could end elsewhere."]}, "run_times": ["structure search with the learned potential PET-MAD and D3 (281 atoms): 678 s on 16 vCPUs (Intel Xeon).", "r²SCAN+rVV10 potentials and edges of a bulk crystal in our DFT code (40 atoms): 9 s on 16 vCPUs (AMD EPYC).", "HSE06 band edges of a bulk crystal in our DFT code (40 atoms): 116 s on 60 vCPUs (AMD EPYC).", "r²SCAN+rVV10 relaxation of a slab in our DFT code, 6 runs (81 to 281 atoms): 121 to 4,231 s each on 16 vCPUs (AMD EPYC, Intel Xeon).", "r²SCAN+rVV10 single point of a slab in our DFT code, 2 runs (281 atoms): 444 to 535 s each on 60 vCPUs (AMD EPYC).", "r²SCAN+rVV10 single point of a slab in our DFT code, 3 runs (81 to 200 atoms): 75 to 229 s each on 16 vCPUs (AMD EPYC)."]}